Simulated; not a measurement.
{"subject": "Diffusion of Mo's own atoms along the Σ5 (001) twist boundary of Mo (bcc)", "series": ["Solutes and the host's own atoms diffusing along the Σ5 (001) twist boundary of Mo (bcc), in which the moving element changes", "Diffusion of the host's own atoms along grain boundaries of Mo (bcc), in which the boundary changes", "Diffusion of the host's own atoms along the Σ5 (001) twist boundary of metals, in which the host changes"], "method": "Plane-wave PAW r²SCAN, at a cutoff of 450 eV, with no spin–orbit coupling, zero-point energy, tunnelling or entropy. The periodic cell has 164 sites and one defect, 10.0 Å from its images. Its size is fixed, as are the atoms at its second boundary, 13.1 Å away. The perfect crystal's cell has 128 sites, and meshes that are about as dense. A learned potential proposed the defect's forms and the hops between them, some of several atoms at once, within about 4.5 Å of the boundary. An optimiser of ours then relaxed on r²SCAN's forces the forms that might be lowest, and the forms and saddles of the lowest routes, aiming at 0.03 eV/Å, on 4 k-points and with a Gaussian smearing of 0.25 eV. Those runs had no spin. Each relaxed hop was traced from end to end, in steps that move no atom by more than about 1 Å, so a short one may have no points but its ends and its top. No frequencies were calculated. Each energy is a single point on 22 k-points, with a search for lower electronic states, extrapolated from a smearing of 0.15 eV. There the program solves a few k-points and interpolates to the rest, and the search's trials take a coarser mesh. The other methods are such single points on r²SCAN's deciding structures, on 22 k-points, scaled to their own volume of Mo: PBEsol (300 eV, lengths × 0.9932) and RPBE (300 eV, lengths × 1.008). Lengths, charges and moments are r²SCAN's. A route is a chain of hops that carries the defect on without end, at least partly along the named direction, and its migration barrier is its highest point over that defect's lowest form. An activation energy adds the cost of forming that defect, with the host's atoms taken from or given to the perfect crystal.", "known_errors": "In random cases without a gap, a second search, twice as hard and on another potential, changed the easiest direction's value by 0.03 eV on average (2% of the mean value), and by over 0.1 eV in 4 of 32, and the other direction's by 0.02 eV on average (1% of the mean value), and by over 0.1 eV in 3 of 32. In tests, mostly of metals' grain boundaries, a new search in a cell of about twice the area changed the easiest direction's value by 0.15 eV on average (8% of the mean value), and by over 0.1 eV in 7 of 12, and the other direction's by 0.13 eV on average (6% of the mean value), and by over 0.1 eV in 3 of 11. One ordered boundary or interface at 0 K isn't a real one, which is more disordered and has many routes.", "lab_check": "This sort missed its lab check, of activation energies in metals. Differences between guests in one metal were off by 0.41 eV, or 148% of their measured size. Differences between metals' self-diffusion were off by 0.50 eV, or 54% of their measured size. Most guests' measurements are of the triple product, which includes segregation, and were compared with the route's top over the guest in the perfect crystal. The median of three of our higher-energy boundaries stood for a polycrystal. Each was taken in its easiest direction, though a real polycrystal needs the harder ones too.", "clean_boundary": {"method": "r²SCAN", "crystal": "bcc", "sigma": 5, "disorientation_deg": 36.87, "energy_J_m2": 2.285, "excess_volume_A": 0.18, "work_of_separation_J_m2": 4.71, "roomiest_hole_radius_A": 2.09, "roomiest_hole_radius_in_the_bulk_A": 1.76, "repeat_in_coincidence_cells": 1, "found_by": "A search of 1,030 trials on interatomic potentials, ranked by the learned PET-MAD, varied the grains' slide, the boundary's number of atoms and its repeat, at the crystal's composition. r²SCAN relaxed the lowest candidates, and this is the lowest of those that ended soundly, or the simplest that ties with it. Another form lies within 3% of its energy."}, "in_the_perfect_crystal": [{"defect": "the Mo vacancy", "searched": {"PET-MAD": {"starts": 5, "forms": 1, "paths": 2}, "r²SCAN": {"forms": 1, "paths": 1}}, "forms": [{"form": "A", "emptiest_Mo_site_before_it_was_emptied": {"neighbours_A": {"Mo": [2.73, 2.73, 2.73, 2.73, 2.73, 2.73, 2.73, 2.73, 3.15, 3.15, 3.15, 3.15, 3.15, 3.15]}, "next_atom_beyond_those_A": 4.46, "Voronoi_volume_A3": 15.6}, "nearest_atom_to_that_site_now_A": 2.71, "over_the_lowest_form_eV": {"r²SCAN": 0.0}}], "formation_energy_eV": {"r²SCAN": 3.06, "PBEsol": 2.98, "RPBE": 2.76}, "main_hops": [{"hop": 1, "between_forms": ["A", "A"], "atoms_that_move_A": [["Mo", 2.7]], "Mo_at_the_top": {"neighbours_A": {"Mo": [2.65, 2.65, 2.66, 2.68, 2.68, 2.69]}, "next_atom_beyond_those_A": 3.27, "Voronoi_volume_A3": 19.3, "Bader_charge_e": 0.13}, "top_over_its_two_ends_eV": {"r²SCAN": [1.35, 1.35]}, "top_over_the_lowest_form_eV": {"r²SCAN": 1.35}}], "lowest_route_in_any_direction": {"hops_in_a_repeat": 1, "repeat_A": 2.74, "highest_hop": 1, "migration_barrier_eV": {"r²SCAN": 1.35, "PBEsol": 1.24, "RPBE": 1.19}}}, {"defect": "the Mo interstitial", "searched": {"PET-MAD": {"starts": 39, "forms": 3, "paths": 282}, "r²SCAN": {"forms": 3, "paths": 6, "further_tops_looked_at": 29}}, "forms": [{"form": "A", "Mo_atom_farthest_off_a_site": {"neighbours_A": {"Mo": [2.22, 2.28, 2.49, 2.63, 2.63, 2.77, 2.78]}, "next_atom_beyond_those_A": 3.04, "Voronoi_volume_A3": 13.9, "from_the_nearest_Mo_site_A": 1.11, "Bader_charge_e": -0.23}, "host_atoms_well_off_their_sites": 2, "over_the_lowest_form_eV": {"r²SCAN": 0.0}}, {"form": "B", "Mo_atom_farthest_off_a_site": {"neighbours_A": {"Mo": [2.22, 2.28, 2.49, 2.63, 2.63, 2.77, 2.77]}, "next_atom_beyond_those_A": 3.03, "Voronoi_volume_A3": 13.9, "from_the_nearest_Mo_site_A": 1.11, "Bader_charge_e": -0.23}, "host_atoms_well_off_their_sites": 2, "over_the_lowest_form_eV": {"r²SCAN": 0.0}}], "formation_energy_eV": {"r²SCAN": 7.97, "PBEsol": 7.82, "RPBE": 7.41}, "main_hops": [{"hop": 1, "between_forms": ["A", "B"], "atoms_that_move_A": [["Mo", 0.72]], "Mo_at_the_top": {"neighbours_A": {"Mo": [2.25, 2.25, 2.54, 2.54, 2.7, 2.7, 2.85, 2.86]}, "next_atom_beyond_those_A": 3.25, "Voronoi_volume_A3": 13.9, "Bader_charge_e": -0.26}, "top_over_its_two_ends_eV": {"r²SCAN": [0.07, 0.07]}, "top_over_the_lowest_form_eV": {"r²SCAN": 0.07}}], "lowest_route_in_any_direction": {"hops_in_a_repeat": 2, "repeat_A": 5.46, "highest_hop": 1, "migration_barrier_eV": {"r²SCAN": 0.07, "PBEsol": 0.05, "RPBE": 0.06}}}], "at_the_boundary": [{"defect": "the Mo vacancy", "searched": {"PET-OMAD": {"starts": 46, "forms": 20, "paths": 108}, "r²SCAN": {"forms": 8, "paths": 2, "further_tops_looked_at": 3}}, "forms": [{"form": "A", "emptiest_Mo_site_before_it_was_emptied": {"height_A": 1.95, "neighbours_A": {"Mo": [2.66, 2.66, 2.67, 2.67, 2.68, 2.68, 2.78, 2.78, 3.05, 3.07, 3.08, 3.26, 3.26]}, "next_atom_beyond_those_A": 4.14, "Voronoi_volume_A3": 15.3}, "nearest_atom_to_that_site_now_A": 1.59, "host_atoms_well_off_their_sites": 4, "over_the_lowest_form_eV": {"r²SCAN": 0.0}}, {"form": "B", "emptiest_Mo_site_before_it_was_emptied": {"height_A": 0.39, "neighbours_A": {"Mo": [2.51, 2.57, 2.65, 2.66, 2.74, 2.78, 2.9, 2.93, 3.02, 3.02, 3.22, 3.24]}, "next_atom_beyond_those_A": 4.04, "Voronoi_volume_A3": 15.8}, "nearest_atom_to_that_site_now_A": 1.53, "host_atoms_well_off_their_sites": 1, "over_the_lowest_form_eV": {"r²SCAN": 0.01}}, {"form": "C", "emptiest_Mo_site_before_it_was_emptied": {"height_A": 0.39, "neighbours_A": {"Mo": [2.51, 2.57, 2.65, 2.66, 2.74, 2.78, 2.9, 2.93, 3.02, 3.02, 3.22, 3.24]}, "next_atom_beyond_those_A": 4.04, "Voronoi_volume_A3": 15.8}, "nearest_atom_to_that_site_now_A": 2.16, "over_the_lowest_form_eV": {"r²SCAN": 0.21}}, {"form": "D", "emptiest_Mo_site_before_it_was_emptied": {"height_A": 1.92, "neighbours_A": {"Mo": [2.51, 2.59, 2.69, 2.71, 2.78, 2.8, 2.93, 2.96, 3.05, 3.06, 3.08, 3.17, 3.26]}, "next_atom_beyond_those_A": 4.15, "Voronoi_volume_A3": 15.9}, "nearest_atom_to_that_site_now_A": 1.38, "host_atoms_well_off_their_sites": 1, "over_the_lowest_form_eV": {"r²SCAN": 0.25}}, {"form": "E", "emptiest_Mo_site_before_it_was_emptied": {"height_A": 1.92, "neighbours_A": {"Mo": [2.52, 2.6, 2.68, 2.71, 2.78, 2.8, 2.93, 2.96, 3.05, 3.07, 3.07, 3.17, 3.26]}, "next_atom_beyond_those_A": 4.14, "Voronoi_volume_A3": 15.9}, "nearest_atom_to_that_site_now_A": 1.38, "host_atoms_well_off_their_sites": 1, "over_the_lowest_form_eV": {"r²SCAN": 0.26}}, {"form": "F", "emptiest_Mo_site_before_it_was_emptied": {"height_A": 1.95, "neighbours_A": {"Mo": [2.66, 2.66, 2.67, 2.67, 2.68, 2.68, 2.78, 2.78, 3.05, 3.07, 3.08, 3.26, 3.26]}, "next_atom_beyond_those_A": 4.14, "Voronoi_volume_A3": 15.3}, "nearest_atom_to_that_site_now_A": 1.55, "host_atoms_well_off_their_sites": 3, "over_the_lowest_form_eV": {"r²SCAN": 0.48}}], "formation_energy_eV": {"r²SCAN": 1.4, "PBEsol": 1.48, "RPBE": 1.36}, "main_hops": [{"hop": 1, "between_forms": ["A", "B"], "atoms_that_move_A": [["Mo", 1.47], ["Mo", 1.36], ["Mo", 1.14]], "Mo_at_the_top": {"height_A": 1.19, "neighbours_A": {"Mo": [2.5, 2.56, 2.64, 2.66, 2.85, 2.88, 2.95, 2.97, 3.07, 3.2, 3.24, 3.28]}, "next_atom_beyond_those_A": 3.94, "Voronoi_volume_A3": 16.7, "Bader_charge_e": 0.01}, "top_over_its_two_ends_eV": {"r²SCAN": [0.49, 0.48]}, "top_over_the_lowest_form_eV": {"r²SCAN": 0.49}}, {"hop": 2, "between_forms": ["A", "B"], "atoms_that_move_A": [["Mo", 1.48], ["Mo", 1.37], ["Mo", 1.15]], "Mo_at_the_top": {"height_A": 1.11, "neighbours_A": {"Mo": [2.56, 2.58, 2.64, 2.69, 2.76, 2.77, 2.81, 2.84, 2.97, 3.13]}, "next_atom_beyond_those_A": 3.32, "Voronoi_volume_A3": 16.1, "Bader_charge_e": -0.0}, "top_over_its_two_ends_eV": {"r²SCAN": [0.49, 0.48]}, "top_over_the_lowest_form_eV": {"r²SCAN": 0.49}}], "lowest_route_along_[310]": {"hops_in_a_repeat": 2, "repeat_A": {"[310]": 4.98, "[-130]": 4.98}, "highest_hop": 2, "migration_barrier_eV": {"r²SCAN": 0.49, "PBEsol": 0.46, "RPBE": 0.45}}, "lowest_route_along_[-130]": {"hops_in_a_repeat": 2, "repeat_A": {"[310]": 4.98, "[-130]": 4.98}, "highest_hop": 2, "migration_barrier_eV": {"r²SCAN": 0.49, "PBEsol": 0.46, "RPBE": 0.45}}}, {"defect": "the Mo interstitial", "searched": {"PET-OMAD": {"starts": 201, "forms": 26, "paths": 151}, "r²SCAN": {"forms": 7, "paths": 3, "further_tops_looked_at": 3}}, "forms": [{"form": "A", "Mo_atom_farthest_off_a_site": {"height_A": 0.65, "neighbours_A": {"Mo": [2.36, 2.42, 2.47, 2.55, 2.74, 2.75, 2.93, 2.93, 2.98, 3.03]}, "next_atom_beyond_those_A": 3.42, "Voronoi_volume_A3": 14.5, "from_the_nearest_Mo_site_A": 1.18, "Bader_charge_e": -0.18}, "host_atoms_well_off_their_sites": 2, "over_the_lowest_form_eV": {"r²SCAN": 0.0}}, {"form": "B", "Mo_atom_farthest_off_a_site": {"height_A": 0.64, "neighbours_A": {"Mo": [2.36, 2.42, 2.47, 2.54, 2.74, 2.74, 2.93, 2.93, 2.99, 3.04]}, "next_atom_beyond_those_A": 3.4, "Voronoi_volume_A3": 14.5, "from_the_nearest_Mo_site_A": 1.18, "Bader_charge_e": -0.18}, "host_atoms_well_off_their_sites": 2, "over_the_lowest_form_eV": {"r²SCAN": 0.04}}, {"form": "C", "Mo_atom_farthest_off_a_site": {"height_A": 0.84, "neighbours_A": {"Mo": [2.38, 2.4, 2.4, 2.6, 2.82, 2.82, 2.85, 2.88, 2.91, 3.04]}, "next_atom_beyond_those_A": 3.49, "Voronoi_volume_A3": 14.5, "from_the_nearest_Mo_site_A": 1.43, "Bader_charge_e": -0.18}, "host_atoms_well_off_their_sites": 2, "over_the_lowest_form_eV": {"r²SCAN": 0.05}}, {"form": "D", "Mo_atom_farthest_off_a_site": {"height_A": 0.83, "neighbours_A": {"Mo": [2.38, 2.4, 2.4, 2.6, 2.82, 2.82, 2.84, 2.88, 2.92, 3.03]}, "next_atom_beyond_those_A": 3.49, "Voronoi_volume_A3": 14.5, "from_the_nearest_Mo_site_A": 1.41, "Bader_charge_e": -0.18}, "host_atoms_well_off_their_sites": 2, "over_the_lowest_form_eV": {"r²SCAN": 0.08}}, {"form": "E", "Mo_atom_farthest_off_a_site": {"height_A": 0.51, "neighbours_A": {"Mo": [2.43, 2.51, 2.61, 2.66, 2.71, 2.84, 2.85, 2.85, 2.99, 3.01]}, "next_atom_beyond_those_A": 3.19, "Voronoi_volume_A3": 15.1, "from_the_nearest_Mo_site_A": 1.5, "Bader_charge_e": -0.09}, "host_atoms_well_off_their_sites": 4, "over_the_lowest_form_eV": {"r²SCAN": 0.45}}], "formation_energy_eV": {"r²SCAN": 2.04, "PBEsol": 2.05, "RPBE": 1.9}, "main_hops": [{"hop": 1, "between_forms": ["C", "A"], "atoms_that_move_A": [["Mo", 0.35]], "Mo_at_the_top": {"height_A": 0.84, "neighbours_A": {"Mo": [2.38, 2.4, 2.4, 2.6, 2.82, 2.82, 2.85, 2.88, 2.91, 3.04]}, "next_atom_beyond_those_A": 3.49, "Voronoi_volume_A3": 14.5, "Bader_charge_e": -0.18}, "top": "Its higher end, as no barrier was found between the two.", "top_over_its_two_ends_eV": {"r²SCAN": [0.0, 0.05]}, "top_over_the_lowest_form_eV": {"r²SCAN": 0.05}}, {"hop": 2, "between_forms": ["B", "D"], "atoms_that_move_A": [["Mo", 0.32]], "Mo_at_the_top": {"height_A": 0.83, "neighbours_A": {"Mo": [2.38, 2.4, 2.4, 2.6, 2.82, 2.82, 2.84, 2.88, 2.92, 3.03]}, "next_atom_beyond_those_A": 3.49, "Voronoi_volume_A3": 14.5, "Bader_charge_e": -0.18}, "top": "Its higher end, as no barrier was found between the two.", "top_over_its_two_ends_eV": {"r²SCAN": [0.04, 0.0]}, "top_over_the_lowest_form_eV": {"r²SCAN": 0.08}}, {"hop": 3, "between_forms": ["C", "D"], "atoms_that_move_A": [["Mo", 1.38]], "Mo_at_the_top": {"height_A": 0.92, "neighbours_A": {"Mo": [2.37, 2.38, 2.61, 2.61, 2.64, 2.64]}, "next_atom_beyond_those_A": 2.93, "Voronoi_volume_A3": 14.8, "Bader_charge_e": -0.12}, "top_over_its_two_ends_eV": {"r²SCAN": [0.24, 0.21]}, "top_over_the_lowest_form_eV": {"r²SCAN": 0.29}}], "lowest_route_along_[310]": {"hops_in_a_repeat": 6, "repeat_A": {"[310]": 4.98, "[-130]": 4.98}, "highest_hop": 3, "migration_barrier_eV": {"r²SCAN": 0.29, "PBEsol": 0.2, "RPBE": 0.22}}, "lowest_route_along_[-130]": {"hops_in_a_repeat": 6, "repeat_A": {"[310]": 4.98, "[-130]": 4.98}, "highest_hop": 3, "migration_barrier_eV": {"r²SCAN": 0.29, "PBEsol": 0.2, "RPBE": 0.22}}}], "result": {"in the perfect crystal": {"carried_in_r²SCAN_by": "the Mo vacancy", "activation_energy_eV": {"r²SCAN": 4.42, "PBEsol": 4.22, "RPBE": 3.95}}, "along [310]": {"carried_in_r²SCAN_by": "the Mo vacancy", "activation_energy_eV": {"r²SCAN": 1.89, "PBEsol": 1.94, "RPBE": 1.81}}, "along [-130]": {"carried_in_r²SCAN_by": "the Mo vacancy", "activation_energy_eV": {"r²SCAN": 1.89, "PBEsol": 1.94, "RPBE": 1.81}}, "easiest_direction_less_the_perfect_crystal_eV": {"r²SCAN": -2.52, "PBEsol": -2.28, "RPBE": -2.14}, "agreement": "The methods agree on the sign. In r²SCAN, PBEsol and RPBE the activation energy is lower along the boundary. They span 0.38 eV, or 15% of the largest.", "log10_rates": {"about": "The common logarithm of (kT/h) exp(−E/kT), per second, with that activation energy as E. The prefactor is assumed, and entropies and correlation are left out, so it may be off by a few powers of ten.", "at_100_C": {"easiest direction": {"r²SCAN": -12.6, "PBEsol": -13.3, "RPBE": -11.6, "spread": 1.7}, "perfect crystal": {"r²SCAN": -46.8, "PBEsol": -44.1, "RPBE": -40.5, "spread": 6.3}}, "at_400_C": {"easiest direction": {"r²SCAN": -1.0, "PBEsol": -1.4, "RPBE": -0.4, "spread": 1.0}, "perfect crystal": {"r²SCAN": -19.9, "PBEsol": -18.4, "RPBE": -16.4, "spread": 3.5}}}}, "structures": {"of": "the Mo vacancy, at the boundary, relaxed in r²SCAN", "cell_A": [[9.9636, 0.0, 0.0], [0.0, 9.9636, 0.0], [-1.9842, 1.9842, 26.1971]], "boundary_at_z_A": 13.1, "symbols": "Mo Mo Mo Mo Mo Mo Mo Mo Mo Mo Mo Mo Mo Mo Mo Mo Mo Mo Mo Mo Mo Mo Mo Mo Mo Mo Mo Mo Mo Mo Mo Mo Mo Mo Mo Mo Mo Mo Mo Mo Mo Mo Mo Mo Mo Mo Mo Mo Mo Mo Mo Mo Mo Mo Mo Mo Mo Mo Mo Mo Mo Mo Mo Mo Mo Mo Mo Mo Mo Mo Mo Mo Mo Mo Mo Mo Mo Mo Mo Mo Mo Mo Mo Mo Mo Mo Mo Mo Mo Mo Mo Mo Mo Mo Mo Mo Mo Mo Mo Mo Mo Mo Mo Mo Mo Mo Mo Mo Mo Mo Mo Mo Mo Mo Mo Mo Mo Mo Mo Mo Mo Mo Mo Mo Mo Mo Mo Mo Mo Mo Mo Mo Mo Mo Mo Mo Mo Mo Mo Mo Mo Mo Mo Mo Mo Mo Mo Mo Mo Mo Mo Mo Mo Mo Mo Mo Mo Mo Mo Mo Mo Mo Mo", "lowest_form_A": [[8.54, 0.08, 0.0], [5.4, 1.92, 0.0], [1.43, -0.25, 0.39], [2.55, 2.24, 0.39], [3.64, 0.35, 1.73], [5.33, -3.34, 1.73], [6.58, -0.43, 1.92], [7.37, 2.43, 1.92], [4.48, 3.49, 1.95], [4.99, 2.98, 24.25], [3.92, 5.87, 24.27], [6.05, 0.1, 24.27], [3.14, -1.15, 24.47], [1.84, 2.14, 24.47], [3.74, 1.05, 25.81], [1.25, -0.07, 25.81], [13.52, 5.06, 0.0], [10.38, 6.9, 0.0], [6.41, 4.73, 0.39], [7.53, 7.23, 0.39], [8.62, 5.33, 1.73], [10.31, 1.65, 1.73], [11.56, 4.55, 1.92], [12.35, 7.41, 1.92], [9.46, 8.47, 1.95], [9.97, 7.96, 24.25], [8.91, 10.85, 24.27], [11.03, 5.08, 24.27], [8.13, 3.83, 24.47], [6.83, 7.12, 24.47], [8.72, 6.03, 25.81], [6.23, 4.91, 25.81], [1.5, -0.46, 3.4], [2.48, 2.46, 3.41], [4.48, -1.49, 3.43], [5.46, 1.5, 3.42], [8.48, 0.5, 3.43], [5.47, -3.48, 4.97], [3.49, 0.48, 4.97], [7.47, 2.49, 5.01], [6.48, -0.49, 5.01], [4.48, 3.48, 5.01], [1.49, -0.49, 6.56], [4.49, -1.5, 6.58], [2.49, 2.48, 6.58], [5.48, 1.5, 6.56], [8.47, 0.5, 6.59], [0.5, 1.49, 8.17], [3.48, 0.48, 8.14], [2.49, -2.47, 8.12], [6.47, -0.48, 8.17], [4.49, 3.47, 8.17], [1.44, -0.47, 9.72], [4.57, -1.58, 9.8], [5.48, 1.5, 9.65], [2.48, 2.5, 9.78], [8.48, 0.49, 9.78], [0.5, 1.49, 11.42], [2.5, -2.39, 11.13], [3.39, 0.38, 11.21], [4.54, 3.12, 11.46], [6.42, -0.14, 11.46], [2.86, 3.82, 13.38], [1.41, -0.35, 13.0], [4.61, -1.7, 13.14], [6.91, 1.87, 13.43], [4.06, 1.1, 13.44], [5.98, -0.03, 14.91], [4.98, 3.01, 14.91], [1.92, 1.94, 14.86], [-0.92, 1.04, 14.86], [2.98, -1.02, 15.0], [6.98, 1.97, 16.49], [3.99, 1.01, 16.49], [2.98, 3.97, 16.47], [4.98, -2.0, 16.42], [1.0, -0.01, 16.45], [4.98, 2.99, 18.04], [5.98, -0.01, 18.05], [-0.99, 0.99, 18.03], [1.99, 1.99, 18.04], [2.99, -1.0, 18.07], [6.98, 1.99, 19.63], [3.0, 3.98, 19.62], [3.98, 0.99, 19.64], [4.98, -2.0, 19.62], [1.0, -0.0, 19.63], [4.99, 2.98, 21.19], [5.98, -0.0, 21.19], [3.99, 5.97, 21.19], [1.99, 1.99, 21.23], [3.0, -1.01, 21.24], [6.98, 2.01, 22.77], [3.0, 3.96, 22.77], [0.0, 2.98, 22.78], [3.95, 0.98, 22.79], [1.04, -0.0, 22.79], [6.48, 4.52, 3.41], [7.46, 7.44, 3.4], [9.46, 3.49, 3.42], [10.44, 6.48, 3.42], [13.47, 5.48, 3.42], [10.46, 1.5, 4.97], [8.47, 5.47, 4.96], [12.44, 7.48, 5.0], [11.46, 4.48, 5.0], [9.46, 8.47, 5.01], [6.47, 4.49, 6.58], [9.47, 3.48, 6.56], [7.47, 7.47, 6.54], [10.46, 6.48, 6.56], [13.45, 5.48, 6.55], [5.48, 6.48, 8.14], [8.47, 5.46, 8.11], [7.48, 2.51, 8.15], [11.45, 4.48, 8.14], [9.47, 8.48, 8.14], [6.4, 4.56, 9.8], [9.52, 3.46, 9.72], [10.46, 6.48, 9.68], [7.51, 7.53, 9.61], [13.41, 5.42, 9.61], [4.3, 5.82, 12.02], [7.57, 2.61, 11.21], [8.46, 5.38, 11.13], [9.44, 8.31, 11.37], [11.48, 4.64, 11.37], [6.65, 7.13, 12.01], [8.09, 9.11, 13.38], [6.34, 4.68, 13.14], [9.55, 3.34, 13.0], [11.86, 6.8, 13.42], [9.07, 6.15, 13.42], [10.96, 4.93, 14.91], [9.97, 8.01, 14.91], [6.94, 6.98, 14.82], [4.02, 5.95, 14.82], [7.98, 4.0, 15.0], [11.96, 6.94, 16.49], [8.97, 6.0, 16.49], [7.98, 8.97, 16.47], [9.96, 2.98, 16.45], [5.98, 4.97, 16.42], [9.96, 7.97, 18.04], [10.96, 4.97, 18.05], [4.0, 5.97, 18.02], [6.97, 6.97, 18.02], [7.97, 3.98, 18.07], [11.96, 6.97, 19.63], [7.97, 8.96, 19.63], [8.96, 5.98, 19.64], [9.97, 2.98, 19.63], [5.98, 4.98, 19.62], [9.97, 7.97, 21.18], [10.96, 4.98, 21.19], [8.97, 10.95, 21.19], [6.97, 6.97, 21.23], [7.98, 3.98, 21.24], [11.96, 6.99, 22.77], [7.98, 8.94, 22.77], [4.99, 7.96, 22.78], [8.93, 5.97, 22.79], [6.02, 4.98, 22.79]], "top_of_the_easiest_route_A": [[8.54, 0.08, 0.0], [5.4, 1.92, 0.0], [1.43, -0.25, 0.39], [2.55, 2.24, 0.39], [3.64, 0.35, 1.73], [5.33, -3.34, 1.73], [6.58, -0.43, 1.92], [7.37, 2.43, 1.92], [4.48, 3.49, 1.95], [4.99, 2.98, 24.25], [3.92, 5.87, 24.27], [6.05, 0.1, 24.27], [3.14, -1.15, 24.47], [1.84, 2.14, 24.47], [3.74, 1.05, 25.81], [1.25, -0.07, 25.81], [13.52, 5.06, 0.0], [10.38, 6.9, 0.0], [6.41, 4.73, 0.39], [7.53, 7.23, 0.39], [8.62, 5.33, 1.73], [10.31, 1.65, 1.73], [11.56, 4.55, 1.92], [12.35, 7.41, 1.92], [9.46, 8.47, 1.95], [9.97, 7.96, 24.25], [8.91, 10.85, 24.27], [11.03, 5.08, 24.27], [8.13, 3.83, 24.47], [6.83, 7.12, 24.47], [8.72, 6.03, 25.81], [6.23, 4.91, 25.81], [1.49, -0.46, 3.4], [2.48, 2.45, 3.41], [4.48, -1.5, 3.43], [5.46, 1.49, 3.42], [8.48, 0.49, 3.43], [5.47, -3.49, 4.97], [3.48, 0.48, 4.96], [7.46, 2.48, 5.01], [6.48, -0.51, 5.01], [4.48, 3.47, 5.01], [1.48, -0.51, 6.55], [4.48, -1.51, 6.58], [2.48, 2.47, 6.57], [5.47, 1.48, 6.57], [8.46, 0.48, 6.59], [0.49, 1.47, 8.14], [3.48, 0.47, 8.12], [2.48, -2.5, 8.11], [6.46, -0.51, 8.18], [4.49, 3.45, 8.17], [1.44, -0.5, 9.69], [4.54, -1.58, 9.78], [5.47, 1.48, 9.67], [2.48, 2.49, 9.73], [8.47, 0.43, 9.79], [0.53, 1.46, 11.3], [2.48, -2.39, 11.12], [3.37, 0.41, 11.18], [4.52, 3.18, 11.43], [6.36, -0.26, 11.4], [2.92, 3.88, 13.4], [1.47, -0.22, 13.04], [4.44, -1.61, 13.04], [6.81, 1.98, 13.47], [4.09, 1.14, 13.43], [6.01, -0.04, 14.85], [4.97, 3.06, 14.95], [1.97, 1.98, 14.9], [-0.9, 1.11, 14.99], [2.98, -0.98, 15.02], [6.98, 2.02, 16.5], [4.01, 1.03, 16.5], [2.99, 4.01, 16.49], [4.99, -1.97, 16.41], [1.03, 0.02, 16.48], [4.99, 3.01, 18.06], [6.0, 0.01, 18.03], [-0.98, 1.01, 18.06], [2.0, 2.01, 18.06], [3.01, -0.99, 18.08], [6.98, 2.01, 19.63], [3.0, 4.0, 19.63], [4.0, 1.01, 19.64], [4.99, -1.98, 19.61], [1.01, 0.01, 19.64], [4.99, 3.0, 21.19], [5.99, 0.01, 21.19], [4.0, 5.98, 21.19], [1.99, 2.0, 21.24], [3.01, -0.99, 21.24], [6.98, 2.01, 22.77], [3.0, 3.97, 22.77], [0.01, 2.99, 22.78], [3.96, 0.99, 22.79], [1.04, 0.01, 22.8], [6.48, 4.51, 3.41], [7.46, 7.43, 3.4], [9.46, 3.48, 3.42], [10.44, 6.47, 3.42], [13.47, 5.47, 3.42], [10.45, 1.49, 4.96], [8.46, 5.46, 4.96], [12.44, 7.46, 4.99], [11.46, 4.47, 5.0], [9.46, 8.46, 5.01], [6.46, 4.47, 6.58], [9.45, 3.46, 6.57], [7.46, 7.45, 6.56], [10.45, 6.46, 6.56], [13.45, 5.46, 6.55], [5.46, 6.45, 8.14], [8.45, 5.44, 8.13], [7.47, 2.48, 8.17], [11.44, 4.45, 8.14], [9.45, 8.44, 8.16], [6.4, 4.53, 9.79], [9.5, 3.43, 9.74], [10.44, 6.44, 9.68], [7.48, 7.47, 9.66], [13.39, 5.41, 9.61], [4.31, 5.88, 11.99], [7.6, 2.54, 11.24], [8.42, 5.31, 11.19], [9.51, 8.19, 11.41], [11.47, 4.61, 11.4], [6.71, 7.23, 12.15], [8.42, 9.76, 12.99], [6.28, 4.74, 13.13], [9.7, 3.06, 13.16], [11.85, 6.85, 13.41], [9.07, 6.14, 13.43], [10.97, 4.96, 14.9], [9.96, 8.06, 14.88], [6.97, 7.03, 14.78], [4.03, 6.0, 14.82], [8.01, 4.05, 14.95], [11.96, 6.97, 16.48], [8.99, 6.03, 16.48], [7.99, 9.01, 16.4], [9.98, 3.03, 16.48], [6.0, 5.01, 16.42], [9.97, 8.0, 18.04], [10.98, 5.01, 18.05], [4.01, 6.0, 18.02], [6.99, 7.0, 18.01], [7.98, 4.01, 18.06], [11.97, 6.99, 19.62], [7.98, 8.98, 19.61], [8.97, 6.0, 19.64], [9.97, 3.01, 19.63], [5.99, 5.0, 19.62], [9.97, 7.98, 21.18], [10.97, 5.0, 21.2], [8.98, 10.96, 21.2], [6.98, 6.98, 21.22], [7.99, 3.99, 21.23], [11.96, 6.99, 22.77], [7.98, 8.95, 22.77], [4.99, 7.97, 22.77], [8.93, 5.97, 22.79], [6.02, 4.99, 22.79]]}, "run_times": ["search for forms and paths on the learned potential PET-OMAD, 2 runs (163 to 165 atoms): 444 to 1,128 s each on 16 vCPUs (AMD EPYC, Intel Xeon).", "r²SCAN relaxations of forms, paths and saddles in the DFT code, 16 runs (163 to 165 atoms): 248 to 3,322 s each on 16 vCPUs (AMD EPYC, Intel Xeon).", "search for forms and paths on the learned potential PET-OMAD, 5 runs (163 to 165 atoms): 2 to 234 s each on 8 vCPUs (AMD EPYC, Intel Xeon).", "r²SCAN single point, with a search for lower electronic states, in the DFT code, 17 runs (127 to 165 atoms): 33 to 57 s each on one H200.", "PBEsol stresses of the perfect crystal, for its lattice, in the DFT code (1 atoms): 5 s on 16 vCPUs (AMD EPYC).", "PBEsol single point, with a search for lower electronic states, in the DFT code, 9 runs (127 to 165 atoms): 20 to 27 s each on one H200.", "RPBE stresses of the perfect crystal, for its lattice, in the DFT code (1 atoms): 4 s on 16 vCPUs (AMD EPYC).", "RPBE single point, with a search for lower electronic states, in the DFT code, 9 runs (127 to 165 atoms): 15 to 32 s each on one H200.", "PBEsol single point, with a search for lower electronic states, in the DFT code, 4 runs (129 to 164 atoms): 21 to 26 s each on one H100.", "search for forms and paths on the learned potential PET-MAD, 18 runs (127 to 129 atoms): 2 to 1,625 s each on 8 vCPUs (AMD EPYC, Intel Xeon).", "r²SCAN relaxations of forms, paths and saddles in the DFT code, 24 runs (127 to 129 atoms): 190 to 8,907 s each on 8 vCPUs (AMD EPYC, AMD EPYC 9755, Intel Xeon).", "r²SCAN single point, with a search for lower electronic states, in the DFT code, 4 runs (127 to 129 atoms): 32 to 34 s each on one H100.", "RPBE single point, with a search for lower electronic states, in the DFT code, 4 runs (127 to 129 atoms): 17 to 18 s each on one H100.", "search for forms and paths on the learned potential PET-MAD (129 atoms): 23 s on 16 vCPUs (AMD EPYC).", "r²SCAN relaxations of forms, paths and saddles in the DFT code, 2 runs (129 atoms): 15 to 31 s each on one H100.", "r²SCAN single point, with a search for lower electronic states, in the DFT code (128 atoms): 265 s on 16 vCPUs (AMD EPYC).", "PBEsol single point, with a search for lower electronic states, in the DFT code (128 atoms): 143 s on 16 vCPUs (AMD EPYC).", "RPBE single point, with a search for lower electronic states, in the DFT code (128 atoms): 108 s on 16 vCPUs (AMD EPYC)."]}